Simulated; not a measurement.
{"series": "Adsorption of H2O on amorphous Al₂O₃, beyond DFT", "what_changes": "how the surface is ended", "about": "These values are gathered from the members' own records, and the series may have further members that aren't given here. A pair of members is compared in the methods that have both. The methods disagree on it if two put it in opposite orders, each by more than any stated margin, and it's otherwise too close to tell if one is within that margin. Signs are counted likewise. A percentage is null where the mean size is within the margin. Agreement between methods doesn't show that they're right.", "quantities": [{"quantity": "adsorption energy, in eV", "methods_and_checks": ["Plane-wave PAW DFT, with one adsorbate in a periodic slab's cell. A learned potential proposed the poses, r²SCAN+rVV10 relaxed the best, and the other functionals took its lowest structure, which they relaxed again on metals and left as it was elsewhere, so another form may be lower in them. Each value is for the lowest structure found in which the adsorbate stays whole, counted from the clean slab and the free adsorbate, and is negative for binding. A member that reacted in every start, or in effect in its lowest structure, is missing. Reactions weren't searched for and no barrier was calculated, so a member with no remark on a lower product may be only metastable too. Members can also differ in their cell, as each one's coverage shows, and unlike surfaces in their slab's thickness and in how fully they're ended. The methods beyond DFT are single points on r²SCAN+rVV10's structures. The RPA takes the whole slab and PBEsol's orbitals, and rSE adds renormalised single excitations. A CCSD(T)-corrected value is RPA+rSE's on the slab, or failing that r²SCAN+rVV10's, plus CCSD(T)'s difference from it on a capped cluster."], "members": [{"member": "amorphous Al₂O₃ with 7.2 F per nm²", "note": "0.9 per nm²; O bonded to the surface's Al at 1.95 Å, hydrogen-bonded, with 1 Al–F bond of the slab opened; counted from a metastable form of the clean slab; in r²SCAN+rVV10 its class is unchecked against measurements; in RPA+rSE its class is unchecked against measurements", "RPA+rSE": -1.33, "RPA": -1.25, "r²SCAN+rVV10": -1.39, "rev-vdW-DF2": -1.27, "RPBE-D3": -1.21, "HSE06-D3": -1.32, "ωB97M-V": -1.35}, {"member": "amorphous Al₂O₃ with 7.2 OH per nm²", "note": "0.9 per nm²; O bonded to the surface's Al at 2.18 Å, hydrogen-bonded, reaching below the outermost atoms; counted from a metastable form of the clean slab; in r²SCAN+rVV10 its class is unchecked against measurements; in RPA+rSE its class is unchecked against measurements", "RPA+rSE": -0.92, "RPA": -0.69, "r²SCAN+rVV10": -0.96, "rev-vdW-DF2": -0.81, "RPBE-D3": -0.72, "HSE06-D3": -0.82, "ωB97M-V": -0.94}], "agreement": {"margin": 0.05, "all methods": {"on_each_member's_sign": {"agree": 2, "disagree": 0}, "on_each_pair's_order": {"agree": 1, "disagree": 0}}, "RPA against RPA+rSE": {"on_each_member's_sign": {"agree": 2, "disagree": 0}, "on_each_pair's_order": {"agree": 1, "disagree": 0}, "mean_difference": 0.155, "mean_absolute_difference_as_percent_of_the_mean_size": 13.8, "mean_absolute_difference_in_changes_between_members_as_percent_of_their_mean_size": 36.6}, "r²SCAN+rVV10 against RPA+rSE": {"on_each_member's_sign": {"agree": 2, "disagree": 0}, "on_each_pair's_order": {"agree": 1, "disagree": 0}, "mean_difference": -0.05, "mean_absolute_difference_as_percent_of_the_mean_size": 4.4, "mean_absolute_difference_in_changes_between_members_as_percent_of_their_mean_size": 4.9}, "rev-vdW-DF2 against RPA+rSE": {"on_each_member's_sign": {"agree": 2, "disagree": 0}, "on_each_pair's_order": {"agree": 1, "disagree": 0}, "mean_difference": 0.085, "mean_absolute_difference_as_percent_of_the_mean_size": 7.6, "mean_absolute_difference_in_changes_between_members_as_percent_of_their_mean_size": 12.2}, "RPBE-D3 against RPA+rSE": {"on_each_member's_sign": {"agree": 2, "disagree": 0}, "on_each_pair's_order": {"agree": 1, "disagree": 0}, "mean_difference": 0.16, "mean_absolute_difference_as_percent_of_the_mean_size": 14.2, "mean_absolute_difference_in_changes_between_members_as_percent_of_their_mean_size": 19.5}, "HSE06-D3 against RPA+rSE": {"on_each_member's_sign": {"agree": 2, "disagree": 0}, "on_each_pair's_order": {"agree": 1, "disagree": 0}, "mean_difference": 0.055, "mean_absolute_difference_as_percent_of_the_mean_size": 4.9, "mean_absolute_difference_in_changes_between_members_as_percent_of_their_mean_size": 22.0}, "ωB97M-V against RPA+rSE": {"on_each_member's_sign": {"agree": 2, "disagree": 0}, "on_each_pair's_order": {"agree": 1, "disagree": 0}, "mean_difference": -0.02, "mean_absolute_difference_as_percent_of_the_mean_size": 1.8, "mean_absolute_difference_in_changes_between_members_as_percent_of_their_mean_size": 0.0}}}]}